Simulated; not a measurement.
{"film": "amorphous In–Ga–Zn oxide (In:Ga:Zn = 1:2:1)", "defect": "an added O₂ molecule", "series": "O₂ molecules in amorphous In–Ga–Zn oxide (In:Ga:Zn = 1:2:1), from site to site", "method": "Plane-wave PAW DFT in our DFT code, at the one k-point (¼, ¼, ¼) and at the film's own fixed lattice. r²SCAN found the structures, with the middle of a smooth cutoff at 330 eV in the searches and then at 540 eV. HSE06, DD-PBE0 and HISS are single points at those structures, at 510 eV. DD-PBE0 has 1/ε∞ = 0.287 of exact exchange, by the film's calculated ε∞, and HISS is a double range-separated hybrid. An even number of electrons was relaxed without spin, and then tested for a lower magnetic state in r²SCAN, but not in the hybrids. \"HSE06, relaxed\" is no single point, but has each structure converged again in HSE06. At each charge DFT relaxed starting structures about the site. Where a first round of those gave a form of the wanted sort, with an even number of electrons, a learned potential proposed more. The lowest form of that sort was taken, which needn't be the lowest in the cell. Where hops were searched, it then settled, step by step, into any lower minimum that it reaches with its charge kept, either over less than 0.2 eV or, if that minimum is no hop away, by a way no higher than its lowest hop. The film wasn't annealed about it. The two added O stay bonded: as a molecule at 0, a superoxide at −1 and a peroxide at −2. Unlike other even forms, the molecule was relaxed with spin, as a triplet, and has to keep at least 1.4 of its spin of 2 on its own atoms. Two separate added O may lie lower, and so may the charge −4, as two oxide ions. The first starts lay within about 3.5 Å of the chosen O, and were followed wherever they relaxed to. No dispersion correction was added, which would lower a molecule's energy in the film. Its turning and rattling are treated as harmonic vibrations, which is crude in a wide void. A hop moves the defect by over 1.5 Å, or changes which anions are bonded to each other. It keeps its charge all the way, and in r²SCAN has a barrier back of at least 0.15 eV. Ways on which the charge leaves for a band weren't aimed at, and don't count. A hop may only cross the void that it's in, and leaving that can take several times as much, so the lowest doesn't show how mobile it is. It starts beside its cell's widest void, so the barriers to leaving that are probably higher than those between narrower places. Only the triplet's moves to other voids were aimed at, and at most sites only to those in which the molecule has at least 1.6 of its spin. That shuts out narrow voids, and any where it shares its spin with the film's O. A way counts if it keeps 1.4 at every minimum, though it may have less at a saddle. Splitting, or bonding to the film's O as a singlet, may be easier. A hop's barrier is r²SCAN's highest saddle over the start, with no zero-point energy or correction for images. Where it has several, those within 0.1 eV of that one were tested too, and some lower ones, as where its prefactor is large. Its rate adds the waiting time over any of them that lengthens the wait by a quarter or more in some method. An untested one may still be the slowest. A rate is along that one way, and counts no time in any minimum but the start. A hop's end may fall further. A single hop may be undone, so these aren't the activation energies of diffusion. Climbing-image nudged elastic bands (NEBs) ran towards the likeliest neighbouring minima. A saddle was sought at each hump, and any that converged was relaxed down both sides, until saddles, or NEBs with no hump, joined the two ends, or a few rounds had run. The lowest hops found are given, with each sort of end in turn. Rates are from harmonic transition-state theory with quantum modes and no thermal expansion, times Skodje and Truhlar's tunnelling factor for a parabolic barrier. A prefactor is one saddle's rate divided by exp(−barrier/kT), so it includes the zero-point energy, which the barrier leaves out. Every method's rate has r²SCAN's prefactor, in which any other mode within 15 cm⁻¹ of zero counts as 15. The modes are the whole cell's, at the lower cutoff. Structures and charges are r²SCAN's. A way that was still unjoined after a few rounds of NEBs was dropped, unless those put it under every joined hop, in which case more were run. In, Ga and Zn count as bonded to O, F or N within 2.65, 2.35 and 2.5 Å, and to Cl within 0.35 more. Two anions are bonded within 2.1 Å, or 2.3 with Cl. A metal's count of O leaves out an added O₂. Its bond to O is broken or made if it passes that length by 0.15 Å on both sides.", "film's_making": "The film is modelled by 8 cubic, periodic and stoichiometric cells of 171 atoms, with no surface and no hydrogen of their own. A learned potential cooled each from a melt, at 10 K/ps from 1,900 to 700 K, at no pressure. r²SCAN relaxed the cells to zero pressure, though a cube keeps a shear stress of about 1 GPa, and aged them: it put a vacancy (neutral, and +2) or a proton at each O, or a hydride beside each metal atom, relaxed, undid that and relaxed again, and kept any form that was over 0.04 eV lower with no O–O or metal–metal bond. A wider search can still find lower ones. A sputtered or ALD film isn't made so, and its structure may differ.", "known_errors": "At 14 sites of seven such defects in two compositions, r²SCAN's search was repeated with about twice the starts and paths. Two, of F and Cl in an O's place, found lower starts and hadn't ended. Of the others' 14 lowest barriers, eight stayed within 0.05 eV, and six fell, by 3 to 23%, so a lower hop is often missed. Converged again in cells four times as large, in r²SCAN at the lower cutoff, 13 barriers moved by 0.06 eV (root mean square; 4% of their mean), and one of them by about 20%. Another, which moves 26 atoms, didn't converge there. At the same structures, 94 r²SCAN barriers, none of them O₂'s, differed in VASP by 0.05 eV (root mean square; 4% of their mean), and the oxide ion's by 9%. Against the RPA at the same structures, 131 barriers of F, Cl, N₂ and the oxide ion differed by 8% in r²SCAN, 4% in HSE06, 5% in DD-PBE0 and 14% in HISS (root mean squares, over their mean of 1.3 eV). These defects' prefactors weren't tested, and nor was the harmonic approximation.", "lab_check": "We know of no measured barrier or rate that is surely this defect's, so these values are unchecked.", "cell": {"atoms": "In18 Ga36 Zn18 O99", "side_Å": 12.97, "film's_density_g/cm³": 5.66}, "site": "cell 4, site 139, an O that was chosen beside its cell's widest void", "charges": [{"charge": "0", "start": {"it_is": "a triplet O₂ molecule", "bonds": ["O–O at 1.210 Å"], "its_anions": [{"atom": "O", "its_metals_(and_how_many_O_each_has)": "none", "Bader_charge_e": -0.05, "spin": 0.92}, {"atom": "O", "its_metals_(and_how_many_O_each_has)": "Zn at 2.46 Å (4 O)", "Bader_charge_e": -0.06, "spin": 0.9}]}, "other_charges'_lowest_forms,_with_electrons_at_the_conduction_edge": {"−1": {"away_Å": 0.2, "over_this_start,_with_that_move_but_no_barrier_eV": {"r²SCAN": -0.29, "HSE06": -0.55, "DD-PBE0": -1.0, "HISS": -1.0, "HSE06, relaxed": -0.59}}, "−2": {"away_Å": 0.2, "over_this_start,_with_that_move_but_no_barrier_eV": {"r²SCAN": -0.69, "HSE06": -1.15, "DD-PBE0": -2.05, "HISS": -2.05, "HSE06, relaxed": -1.22}}}, "search": "12 relaxations at neighbouring places, 4 NEBs and 6 saddles, some of which may be the same", "hops": [{"hop": "O₂ moves to another place", "its_move_Å": 4.37, "saddles_on_the_way": 1, "film's_change": {"furthest_move": "O by 4.90 Å", "move_over_0.5_Å": "2 O"}, "saddle": {"its_unstable_mode_moves_most": "O", "bonds": ["O–O at 1.214 Å"], "its_anions": [{"atom": "O", "its_metals_(and_how_many_O_each_has)": "Zn at 2.39 Å (4 O)", "Bader_charge_e": -0.05, "spin": 0.92}, {"atom": "O", "its_metals_(and_how_many_O_each_has)": "Zn at 2.39 Å (4 O)", "Bader_charge_e": -0.06, "spin": 0.91}], "moving_O's_metals": "Zn at 2.39 Å (4 O)", "atoms_within_3.5_Å_of_the_moving_O_xyz": "O 0.00 0.00 0.00; O 0.82 -0.45 -0.77; Zn -1.77 0.69 -1.44; O -1.37 -1.26 -1.65; O 1.75 1.83 -0.06; Zn 2.48 0.24 0.79; O 1.79 -1.63 1.34; Zn -1.15 -2.66 -0.28; O -0.59 0.96 -3.02; O -2.12 2.44 -0.79; Ga -0.56 -0.86 -3.33", "imaginary_wavenumber_cm⁻¹": 93}, "end": {"it_is": "a triplet O₂ molecule", "bonds": ["O–O at 1.238 Å"], "its_anions": [{"atom": "O", "its_metals_(and_how_many_O_each_has)": "Zn at 2.39 Å (4 O)", "Bader_charge_e": -0.12, "spin": 0.83}, {"atom": "O", "its_metals_(and_how_many_O_each_has)": "Ga at 2.22 Å (4 O)", "Bader_charge_e": -0.16, "spin": 0.77}]}, "end_over_the_start_eV": {"r²SCAN": 1.18, "HSE06": 1.36, "DD-PBE0": 1.39, "HISS": 1.48}, "barrier_eV": {"r²SCAN": 2.17, "HSE06": 2.17, "DD-PBE0": 2.13, "HISS": 2.13, "HSE06, relaxed": 2.18}, "barrier's_range_across_methods": {"eV": 0.05, "percent_of_their_mean": 2}, "zero-point_change_eV": 0.03, "rates": {"100 °C": {"prefactor_THz": 1.6, "log10_of_the_rate_per_second": {"r²SCAN": -17.1, "HSE06": -17.0, "DD-PBE0": -16.6, "HISS": -16.5, "HSE06, relaxed": -17.2}, "range_in_decades": 0.7}, "250 °C": {"prefactor_THz": 2.0, "log10_of_the_rate_per_second": {"r²SCAN": -8.6, "HSE06": -8.6, "DD-PBE0": -8.2, "HISS": -8.2, "HSE06, relaxed": -8.7}, "range_in_decades": 0.5}, "400 °C": {"prefactor_THz": 2.1, "log10_of_the_rate_per_second": {"r²SCAN": -3.9, "HSE06": -3.9, "DD-PBE0": -3.6, "HISS": -3.6, "HSE06, relaxed": -4.0}, "range_in_decades": 0.4}}, "notes": ["At the end, relaxing in HSE06 led to another structure, with a move of 1.1 Å, so that has no value."]}], "notes": ["r²SCAN's search found a way at about 1.64 eV on which its charge or spin doesn't stay in place, and which isn't counted.", "In r²SCAN, HSE06, DD-PBE0, HISS and relaxed HSE06, another charge's lowest form lies under the top of every hop that was found, so it may sooner change its charge in a film that has free electrons. Doing so in place may take more."]}], "note_on_the_runs": "A run of rough relaxations has up to four, with the time of all and the steps of the longest.", "run_times": ["rough r²SCAN relaxations of a search, in our DFT code, 3 runs (173 atoms): 1,269 to 1,887 s each on 8 vCPUs (Intel Xeon).", "rough r²SCAN bands, with their saddles and descents, in our DFT code, 4 runs (173 atoms): 1,308 to 8,139 s each on 8 vCPUs (AMD EPYC, Intel Xeon).", "r²SCAN saddle search and single point, in our DFT code (173 atoms): 1,005 s on 16 vCPUs (AMD EPYC).", "single points in HSE06, DD-PBE0, HISS, with the search for lower states, in our DFT code, 2 runs (173 atoms): 214 to 279 s each on one H100.", "HSE06 saddle search and single point, in our DFT code (173 atoms): 107 s on one H100.", "r²SCAN relaxation and single point, in our DFT code (173 atoms): 661 s on 16 vCPUs (Intel Xeon).", "HSE06 relaxation and single point, in our DFT code (173 atoms): 82 s on one H100.", "the whole cell's rough r²SCAN force constants, by finite differences, in our DFT code, 2 runs (173 atoms): 324 to 439 s each on one H100."]}